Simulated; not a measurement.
{"formula": "Sr3GeO", "space_group": "Imma", "property": "Seebeck coefficient against doping and temperature", "of": {"carriers": "electrons"}, "method": {"name": "Boltzmann equation at a constant relaxation time, on r²SCAN's bands with spin–orbit coupling and without rVV10", "program": "The DFT code and BoltzTraP2 26.3.1", "known_error": "In our tests on 18 doped crystals with gaps under 1 eV in r²SCAN, it missed 76 measured coefficients by 24 μV/K in the median, and nine in ten by under 100."}, "notes": ["BoltzTraP2 interpolated the bands from 150 k-points that symmetry leaves distinct, and misses further points near the edges by about 4 meV.", "Each mass is that of one parabolic band with as many electrons and the same conductivity or Seebeck coefficient. Those are of the electrons alone, and count the undoped crystal's own among them.", "The values without an axis are for grains of all orientations side by side.", "While one sign of carrier conducts, the coefficient depends on how the relaxation time changes with energy, and not on its length. The second set of values has scattering in proportion to the density of states, which in doped crystals missed measurements by more, nearly always falling short, and sometimes had the wrong sign.", "The highest power factor is sought among the dopings of 10¹⁷ to 10²¹ per cm³ that give the coefficient the carriers' own sign, and leave the Fermi level within 0.5 eV of the gap.", "Doping only moves the Fermi level in the static crystal's bands, which is crude at 10²¹ per cm³. Phonon drag and polarons are left out, and whether the crystal can be so doped or so heated isn't calculated.", "The remaining notes are on the crystal's structure and ground state.", "A measured crystal that otherwise matches it is reported with a distortion to a lower symmetry, which the calculated one lacks."], "caution": "Some of these results are doubtful; see the notes after them.", "structure": {"cell": {"a": 7.086, "b": 10.046, "c": 7.129}, "sites": [["Sr", "4e", 0, 0.25, 0.061], ["Sr", "8g", 0.25, 0.5316, 0.25], ["Ge", "4e", 0, 0.25, 0.5044], ["O", "4a", 0, 0, 0]], "relaxed_in": "r²SCAN+rVV10", "starting_structure": "a guess, made by putting other elements into another crystal's structure, and relaxing or resizing it with learned potentials"}, "values": {"net_doping_per_cm3": [1e+18, 1e+19, 1e+20, 1e+21], "seebeck_coefficient_microvolt_per_K": {"300 K": [-370, -187, -65, null], "600 K": [-377, -282, -121, null], "900 K": [-61, -280, -168, -69]}, "seebeck_coefficient_with_scattering_by_density_of_states_microvolt_per_K": {"300 K": [-284, -119, -26, null], "600 K": [-270, -205, -60, null], "900 K": [-24, -198, -95, -15]}, "seebeck_coefficient_by_axis_microvolt_per_K": {"a": {"300 K": [-379, -192, -64, null], "600 K": [-390, -284, -120, null], "900 K": [-98, -289, -168, -71]}, "b": {"300 K": [-352, -176, -68, null], "600 K": [-368, -278, -125, null], "900 K": [-24, -271, -171, -67]}, "c": {"300 K": [-378, -192, -64, null], "600 K": [-370, -283, -120, null], "900 K": [-57, -277, -166, -66]}}, "conductivity_over_relaxation_time_1e18_per_ohm_m_s": {"300 K": [0.13, 1.2, 8.6, null], "600 K": [0.12, 0.97, 7.9, null], "900 K": [0.48, 0.93, 7.1, 42]}, "conductivity_over_relaxation_time_by_axis_1e18_per_ohm_m_s": {"a": {"300 K": [0.13, 1.3, 9.5, null], "600 K": [0.13, 1.1, 8.6, null], "900 K": [0.49, 1.0, 7.7, 46]}, "b": {"300 K": [0.12, 1.1, 7.3, null], "600 K": [0.11, 0.85, 6.8, null], "900 K": [0.44, 0.82, 6.2, 38]}, "c": {"300 K": [0.13, 1.2, 9.1, null], "600 K": [0.12, 1.0, 8.2, null], "900 K": [0.5, 0.97, 7.3, 42]}}, "undoped_seebeck_coefficient_microvolt_per_K": {"300 K": -8, "600 K": -1, "900 K": 3}, "undoped_seebeck_coefficient_with_scattering_by_density_of_states_microvolt_per_K": {"300 K": 278, "600 K": 83, "900 K": 20}, "undoped_seebeck_coefficient_by_axis_microvolt_per_K": {"a": {"300 K": -24, "600 K": -44, "900 K": -36}, "b": {"300 K": -146, "600 K": 20, "900 K": 41}, "c": {"300 K": 105, "600 K": 20, "900 K": 6}}, "undoped_conductivity_over_relaxation_time_1e18_per_ohm_m_s": {"300 K": 0.00042, "600 K": 0.065, "900 K": 0.47}, "undoped_conductivity_over_relaxation_time_by_axis_1e18_per_ohm_m_s": {"a": {"300 K": 0.00043, "600 K": 0.066, "900 K": 0.47}, "b": {"300 K": 0.00035, "600 K": 0.058, "900 K": 0.44}, "c": {"300 K": 0.00049, "600 K": 0.071, "900 K": 0.5}}, "undoped_carriers_of_each_sign_per_cm3": {"300 K": 1600000000000000.0, "600 K": 3.2e+17, "900 K": 2.9e+18}, "fermi_level_above_the_conduction_band_bottom_eV": {"300 K": [-0.04, 0.03, 0.16, null], "600 K": [-0.15, -0.03, 0.14, null], "900 K": [-0.19, -0.1, 0.11, 0.48]}, "conductivity_mass_in_electron_masses": {"300 K": [0.22, 0.24, 0.33, null], "600 K": [0.28, 0.29, 0.36, null], "900 K": [0.34, 0.35, 0.4, 0.68]}, "seebeck_mass_in_electron_masses": {"300 K": [0.38, 0.4, 0.48, null], "600 K": [0.44, 0.44, 0.49, null], "900 K": [0.48, 0.49, 0.52, 0.78]}, "highest_power_factor_over_relaxation_time_1e10_W_per_m_K2_s": {"300 K": 4.5, "600 K": 12, "900 K": 20}, "doping_at_that_power_factor_per_cm3": {"300 K": 2e+19, "600 K": 7e+19, "900 K": 2e+20}, "seebeck_coefficient_at_that_power_factor_microvolt_per_K": {"300 K": -137, "600 K": -142, "900 K": -142}, "gap_of_these_bands_eV": 0.39}, "ground_state": {"method": "r²SCAN+rVV10", "program": "dft", "energy_above_hull_meV_per_atom": 0, "magnetic_order": "none"}, "notes_on_the_results": {"notes": ["The undoped crystal's own electrons and holes change the coefficient by 10 μV/K or more up to 10¹⁸ per cm³ at 600 K and up to 10¹⁹ at 900 K, and the second set's often at heavier doping and lower temperature too. Those values hang on the gap, and on giving electrons and holes the same relaxation time. r²SCAN usually makes a gap too narrow. HSE06 gives these bands a gap of 0.56 eV.", "The bands have a gap of 0.39 eV, against a gap of 0.42 eV without spin–orbit coupling.", "Within 0.3 eV of their bottom, the conduction bands have minima at Γ (one valley) and at Γ (one valley, 0.02 eV higher).", "The undoped values hang on the gap, and the coefficient above all on the assumption that electrons and holes have the same relaxation time. At 300 and 600 K the two sets disagree even in its sign, so the bands alone don't settle it. At 300 K they hold only for a perfect crystal, since a real one's defects can outnumber so few carriers.", "A null Seebeck coefficient at one doping is where the Fermi level would lie over 0.5 eV beyond the gap, which wasn't calculated.", "The remaining notes are on the crystal's structure and ground state.", "In r²SCAN+rVV10, a gap as narrow as this crystal's is often half the real one, or less."]}, "run_times": {"this_property": ["r²SCAN single point, 2 runs (10 atoms): 5 s (48 k-points) and 22 s (144 k-points) on 4 vCPUs.", "r²SCAN single point with band energies (10 atoms, 108 k-points, bands at 98 k-points): 10 s on 16 vCPUs (AMD EPYC).", "r²SCAN single point with band energies (10 atoms, 108 k-points, bands at 5 k-points): 16 s on 4 vCPUs (Intel Xeon).", "r²SCAN+SOC single point with band energies, 4 runs (10 atoms, 4×4×4 k-mesh): from 14 s (bands at 40 k-points) to 24 s (bands at 33 k-points) on 16 vCPUs (AMD EPYC), summing to 73 s.", "BoltzTraP2, band interpolation and Boltzmann transport (10 atoms, 15 bands, 150 irreducible k-points): 9 s on 4 vCPUs (Intel Xeon).", "BoltzTraP2, band interpolation and search for valleys (10 atoms, 15 bands, 150 irreducible k-points): 6 s on 4 vCPUs (Intel Xeon).", "Together these used 26 vCPU-minutes."]}}